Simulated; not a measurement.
{"reaction": "ScCl3 + CH3CH2OH → Sc(CH3CH2O)Cl2 + HCl", "what": "Protolysis in the gas: the CH3CH2O of CH3CH2OH takes the place of Cl on Sc, and that leaves with its H.", "about": "One reaction of two uncharged molecules in the gas. The first is a precursor for atomic layer or chemical vapour deposition, a fragment of one or the product of its earlier exchanges, and the other a co-reactant, etchant, by-product or radical that it may meet. Such reactions run where doses overlap, and are only analogues of those on a surface. The reaction was listed by rule, so the same pair may react faster in another way, and its molecules may never have been made. Each is taken as a monomer, though some, such as BH3 and many of Al's, dimerise. Formulas show which atoms are joined, and no multiple bonds.", "method": {"program": "PySCF 2.15.1, in Gaussian basis sets with density fitting. Elements beyond Kr have scalar-relativistic core potentials, and lighter ones no relativity.", "search": "The learned potential OrbMol-v2 searched each molecule's shapes, conformers and spins. It sought the path from random guesses with the bonds half made, and by drawing the free molecules together, and followed each saddle down on both sides. Isomers of one complex are taken to interconvert freely.", "structures": "The lowest few forms of each molecule and the lowest path's saddles were relaxed in ωB97X-D3(BJ), in def2-TZVP with def2-SVP on C and H. So were that path's intermediates, and the reactants' complex and the deepest one where the potential binds them by over 34 kJ/mol, in one whole spin. That functional also gave the harmonic vibrations (by finite differences), the dipoles, the Mayer bond orders and the Hirshfeld charges, whose free atoms are spherical, spin-restricted Hartree–Fock ones.", "energies": "Single points on those structures in def2-TZVPD, with no counterpoise correction. ωB97M-V is the main method, and each molecule has the spin that is lowest in it. Open shells are unrestricted, and so is a singlet saddle, pair's complex or molecule with a partly filled d shell, where ωB97X-D3(BJ) finds that lower. Those states were tested for stability only in that functional, from which the others start. The d⁰ molecules of Cr, Ru and Os were tested too, unless a doubt says otherwise, but are taken as open shells only where all four functionals prefer that by 8 kJ/mol or more, since exact exchange favours it. Other singlet molecules are restricted and untested. r²SCAN has no exact exchange, and usually puts barriers too low. Spin–orbit coupling is left out, but for the levels of free O, OH and halogen atoms, which are from separate first-order PBE0 runs in our DFT code.", "CCSD(T)": "On restricted Hartree–Fock orbitals with a frozen core, in def2-TZVPP, plus MP2's change on going to def2-QZVPP. It isn't extrapolated to a complete basis. Transition metals' outer s and p shells, and the d shells of Ga to Br and In to I, are correlated in these valence bases with no counterpoise correction, which overbinds their saddles and complexes (by up to 26 kJ/mol, or 39%, in a few tests in MP2).", "thermal_terms": "Ideal gases at 1 bar, of rigid rotors with unscaled harmonic vibrations, each in one conformer. The entropy of modes under about 100 cm⁻¹ is damped by Grimme's formula. All the methods share these terms.", "rates": "Transition-state theory from the free reactants over each saddle, with Eckart's tunnelling. That is in series with their meeting, as hard spheres 5 Å across, and with the products' parting, by detailed balance with such a meeting (or for a single product, with its falling apart at kT/h). They're forward rates, in the limit of high pressure, with any complex in a steady state. An error of 10 kJ/mol changes one eightfold at 300 °C. The shared entropies' error can be tenfold too, and isn't in the spread."}, "known_errors": ["Against measurements on small molecules, ωB97M-V missed three of our five marks. Its reaction enthalpies are off by 7 kJ/mol on average (8%) in 27 cases with no transition metal, which passed, and by 20 (24%) in 14 with one, which missed. Its 16 rates of abstraction are off threefold on average, which passed. Its 12 other rates are off twentyfold, and their changes between like cases by 106%, which missed. The worst are its only two of transition metals: Ti(NMe2)4 with NH3 is ten million times too slow, for no known reason, and Fe(CO)4 with H2, which changes spin, 20,000 times too fast. Its 20 activation energies are off by 7 kJ/mol (42%), which missed. In that order CCSD(T), which lacks that Ti case, is off by 6%, 16%, elevenfold, eightfold and 21%. Four more cases have no calculated rate. Nearly all the rates are of silanes and germanes, and none is of Mo, W, Ru, Rh or Ir, nor of an exchange between centres, a silylation, an addition to an oxo or a transfer of O.", "In 47 random cases with a rate, most of them small, a separate search from other random starts gave one over ten times higher in 1 (2%), by 300,000 times, and over ten times lower in 2.", "DFT refines only the potential's lowest saddle for a stage, unless that fails. "], "molecules": {"ScCl3": {"spin": "singlet", "reacting_bonds": ["Sc–Cl 2.27 Å, order 1.09"], "charges_e": ["Sc +0.70"], "dipole_D": 0.01, "symmetry_number": 6}, "CH3CH2OH": {"spin": "singlet", "reacting_bonds": ["H–O 0.96 Å, order 0.98"], "dipole_D": 1.66, "symmetry_number": 1}, "Sc(CH3CH2O)Cl2": {"spin": "singlet", "reacting_bonds": ["Sc–O 1.82 Å, order 1.04"], "charges_e": ["Sc +0.73"], "dipole_D": 3.75, "symmetry_number": 1}, "HCl": {"spin": "singlet", "reacting_bonds": ["H–Cl 1.28 Å, order 0.99"], "dipole_D": 1.26, "symmetry_number": 1}}, "reaction_enthalpy_at_298_K_kJ_mol": {"ωB97M-V": 8.1, "PW6B95-D3(BJ)": 9.8, "PBE0-D3(BJ)": 11.7, "r²SCAN-D4": 9.9, "CCSD(T)": 5.7, "range": "6.0 kJ/mol, 66% of their mean size", "signs": "agree"}, "of_which_zero_point_kJ_mol": -11.0, "reaction_entropy_at_298_K_J_mol_K": 2.7, "ωB97M-V_reaction_free_energy_at_1_bar_kJ_mol": {"100 °C": 7.7, "200 °C": 8.1, "300 °C": 8.6, "400 °C": 9.0}, "paths": [{"whole_spin": "singlet", "tries": 80, "path": "The lowest found. A lower one may exist.", "stages": [{"no_barrier": "On the potential the free products can fall together into the reactants' complex with no barrier. ωB97X-D3(BJ) single points at 21 places on that approach, from +2 to -181 kJ/mol over those molecules in their lowest spins, show none over 4 kJ/mol, though one between two of them wouldn't show, and that functional and basis tend to bind more than ωB97M-V does."}], "lowest_complexes_found": [{"what": "the reactants' complex", "enthalpy_over_the_free_reactants_at_298_K_kJ_mol": {"ωB97M-V": -145.8, "PW6B95-D3(BJ)": -140.9, "PBE0-D3(BJ)": -141.8, "r²SCAN-D4": -143.1, "range": "4.9 kJ/mol, 3% of their mean size", "signs": "agree"}, "entropy_at_298_K_J_mol_K": -148.2, "parting": ["Sc–Cl 2.30 Å, order 1.01", "H–O 0.97 Å, order 0.94"], "forming": ["Sc–O 2.14 Å, order 0.35", "H–Cl 2.99 Å, order 0.00"], "charge_on_the_first_reactants_atoms_e": -0.33}]}], "rates": {"no_saddle": "The methods enter only by the reaction's free energy, so their agreement says nothing of the rate's error.", "°C": [100, 200, 300, 400], "log10_rate_constant_cm3_per_molecule_and_s": {"ωB97M-V": [-10.5, -10.3, -10.2, -10.0], "PW6B95-D3(BJ)": [-10.7, -10.5, -10.3, -10.2], "PBE0-D3(BJ)": [-11.0, -10.7, -10.4, -10.3], "r²SCAN-D4": [-10.7, -10.5, -10.3, -10.2], "CCSD(T)": [-10.2, -10.1, -10.0, -9.9], "range": [0.8, 0.6, 0.4, 0.4]}, "ωB97M-V_log10_chance_per_collision": [-1.1, -0.9, -0.8, -0.7], "ωB97M-V_limited_at_300_°C_by": "the products' parting, so this is only a ceiling, and the need to line up can make the real rate far lower"}, "doubts": ["Some of these results are doubtful; see the notes after them."], "notes_on_the_results": {"doubts": ["At 100 °C and 1 bar a complex's free energy in ωB97M-V is 90 kJ/mol under both the free reactants' and the products'. So once collisions have cooled it the pair can be held there, and the products may come far more slowly than this rate, which counts only free reactants."]}, "run_times": ["search over shapes, conformers and spins, with the learned potential OrbMol-v2, 4 runs (2 to 11 atoms): 10 to 24 s each on 4 vCPUs (AMD EPYC, Intel Xeon).", "ωB97X-D3(BJ) relaxations and vibrations, and single points in four functionals, in PySCF, 2 runs (4 to 11 atoms): 77 to 729 s each on 8 vCPUs (AMD EPYC).", "ωB97X-D3(BJ) relaxations and vibrations, and single points in four functionals, in PySCF, 2 runs (2 to 9 atoms): 8 to 112 s each on 4 vCPUs (AMD EPYC, Intel Xeon).", "search for a reaction's path, with the learned potential OrbMol-v2 (13 atoms): 251 s on 16 vCPUs (AMD EPYC).", "ωB97X-D3(BJ) single points along a path, in PySCF (13 atoms): 453 s on 8 vCPUs (AMD EPYC).", "ωB97X-D3(BJ) relaxation of a complex, its vibrations, and single points in four functionals, in PySCF (13 atoms): 1,016 s on 8 vCPUs (AMD EPYC).", "CCSD(T) in a triple-zeta basis, and MP2 in that and a quadruple-zeta one, in PySCF (4 atoms): 182 s on 8 vCPUs (AMD EPYC).", "CCSD(T) in a triple-zeta basis, and MP2 in that and a quadruple-zeta one, in PySCF, 2 runs (2 to 9 atoms): 4 to 73 s each on 4 vCPUs (AMD EPYC, Intel Xeon).", "CCSD(T) in a triple-zeta basis, and MP2 in that and a quadruple-zeta one, in PySCF (11 atoms): 1,287 s on 16 vCPUs (AMD EPYC)."]}